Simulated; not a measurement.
{"formula": "SiTe2", "space_group": "P2_1/c", "property": "electric field gradients and quadrupole couplings", "method": {"name": "r²SCAN+rVV10", "program": "dft", "known_error": "In our tests on 74 crystals, 83 quadrupole couplings of various elements lay typically 10% from the measured ones, and within 25% four times in five, though small ones can be far off."}, "notes": ["The gradients are for atoms at rest. Vzz is the tensor's principal value of largest size. A site's number counts its element's sites in the structure's order.", "Spin–orbit coupling is left out, which can move the gradients at and beside Te. In our tests it moved some heavy elements' by next to nothing, and Bi's in Bi₂Se₃ by over half.", "The remaining notes are on the crystal's structure and ground state.", "Without spin–orbit coupling, a narrow gap in r²SCAN+rVV10 of a compound of Sb, Te, Hg or Tl can be too wide as well as too narrow.", "With spin–orbit coupling a gap in r²SCAN+rVV10 is usually too narrow, so it needn't be nearer the real one than the gap without."], "caution": "The crystal's structure or ground state is in some doubt; see the notes after the results.", "values": {"sites": {"Si1": {"Vzz_1e21_V_per_m2": 0.59, "asymmetry": 0.44, "Vzz_axis": "at 52° to its shortest bond (to Te)"}, "Si2": {"Vzz_1e21_V_per_m2": 0.55, "asymmetry": 0.24, "Vzz_axis": "at 49° to its shortest bond (to Te)"}, "Si3": {"Vzz_1e21_V_per_m2": 0.47, "asymmetry": 0.62, "Vzz_axis": "at 62° to its shortest bond (to Te)"}, "Te1": {"Vzz_1e21_V_per_m2": -55.0, "asymmetry": 0.45}, "Te2": {"Vzz_1e21_V_per_m2": -55.6, "asymmetry": 0.54}, "Te3": {"Vzz_1e21_V_per_m2": -58.8, "asymmetry": 0.5}, "Te4": {"Vzz_1e21_V_per_m2": -50.3, "asymmetry": 0.48}, "Te5": {"Vzz_1e21_V_per_m2": -53.7, "asymmetry": 0.49}, "Te6": {"Vzz_1e21_V_per_m2": -56.4, "asymmetry": 0.56}}}, "structure": {"cell": {"a": 8.576, "b": 8.872, "c": 15.985, "beta": 104.44}, "sites": [["Si", "4e", 0.0563, 0.1333, 0.3363], ["Si", "4e", 0.2053, 0.129, 0.667], ["Si", "4e", 0.3629, 0.1306, 1.0004], ["Te", "4e", 0.0682, 0.127, 0.9227], ["Te", "4e", 0.0878, 0.6172, 0.9139], ["Te", "4e", 0.2333, 0.6175, 0.2489], ["Te", "4e", 0.2736, 0.1314, 0.2542], ["Te", "4e", 0.4179, 0.1221, 0.5811], ["Te", "4e", 0.4318, 0.6081, 0.5896]], "relaxed_in": "r²SCAN+rVV10", "starting_structure": "a guess, made by putting other elements into another crystal's structure, and relaxing or resizing it with learned potentials"}, "ground_state": {"method": "r²SCAN+rVV10", "program": "dft", "energy_above_hull_meV_per_atom": 0, "magnetic_order": "none"}, "notes_on_the_results": {"notes": ["By Löwdin's projections, Si1's p orbital along the axis of Vzz holds 0.84 electrons, and the two across it 0.83 each on average; Si2's p orbital along the axis of Vzz holds 0.84 electrons, and the two across it 0.83 each on average; Si3's p orbital along the axis of Vzz holds 0.84 electrons, and the two across it 0.84 each on average. These counts move charge from anions to cations, so they compare only between sites with like neighbours, and to about 0.03 electron. In our tests an imbalance of under 0.2 electron followed the gradient poorly.", "The remaining notes are on the crystal's structure and ground state.", "The ground state's band edges weren't searched for again with spin–orbit coupling, so its gap with that may be too wide."]}, "run_times": {"this_property": ["r²SCAN+rVV10 single point with electric field gradients (36 atoms, 36 k-points): 37 s on 16 vCPUs (AMD EPYC).", "r²SCAN+rVV10 single point (36 atoms, 36 k-points): 68 s on 16 vCPUs (Intel Xeon).", "Together these used 28 vCPU-minutes."]}}